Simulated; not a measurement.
{"material": "amorphous Si₆₈Al₃₂ oxide", "family": "silicate, aluminate and oxynitride glasses", "design": {"Al": 32, "Mg": 0, "Sr": 0, "La": 0, "Y": 0, "Sc": 0, "Ta": 0, "Ti": 0, "nitrogen": 0}, "nominal_atomic_percent": {"Si": 23.94, "Al": 11.27, "O": 64.79}, "method": "One small cell of this glass, which a learned potential quenched from the melt. r²SCAN in the DFT code relaxed the atoms without spin, in a cell whose volume the potential had set, and HSE06 was run on the result. A gap lies between a cell's highest filled and lowest empty levels at Γ, so tail and defect states count. The formation energy is from the elements' crystals and O₂ and N₂ molecules, with no correction. The quench is many orders of magnitude faster than any real melt's, and the glass has no hydrogen or pores, so a deposited film may be denser or lighter. This composition may crystallise or unmix when it is really melted.", "check_against_measurements": "None of these values has been checked against measurements.", "atoms_in_the_cell": {"Al": 8, "O": 50, "Si": 19}, "shows_crystalline_order": false, "formation_energy_ev_per_atom": -2.945, "r2scan_gap_ev": 5.127, "hse06_gap_ev": 6.254, "relaxation": {"converged": true, "steps": 5, "energy_change_ev": -0.079, "largest_force_left_ev_per_angstrom": 0.043}, "structure_from_the_learned_potential": {"cubic_cell_side_angstrom": 10.343, "positions_angstrom": {"Al": [[7.578, 3.296, 9.576], [10.333, 0.962, 9.805], [0.759, 1.835, 2.418], [5.409, 5.607, 9.075], [5.245, 2.295, 8.67], [2.672, 2.627, 0.066], [3.796, 7.131, 7.644], [6.774, 6.973, 6.454]], "O": [[0.587, 3.516, 7.145], [2.958, 4.259, 0.503], [9.625, 7.368, 9.0], [9.087, 3.863, 8.988], [6.071, 7.827, 5.121], [5.861, 7.254, 2.575], [9.839, 1.395, 1.113], [10.188, 5.953, 6.792], [0.456, 8.401, 6.867], [0.863, 0.623, 3.603], [6.057, 1.079, 4.715], [7.947, 9.46, 9.41], [0.221, 9.614, 9.996], [6.526, 3.857, 4.33], [2.549, 6.5, 3.42], [8.218, 7.786, 6.87], [2.465, 1.906, 1.721], [7.112, 0.178, 7.041], [3.985, 2.95, 3.616], [0.11, 6.614, 2.521], [5.083, 1.908, 7.004], [9.269, 1.136, 8.456], [7.925, 5.768, 1.947], [2.145, 9.158, 5.078], [4.203, 5.124, 4.837], [5.32, 1.354, 2.143], [7.137, 5.287, 6.396], [7.879, 1.553, 2.888], [2.716, 6.812, 6.141], [5.495, 6.794, 7.713], [1.475, 4.777, 5.062], [2.105, 6.751, 0.772], [1.762, 8.75, 2.481], [3.019, 8.667, 7.64], [9.181, 4.17, 5.151], [7.804, 3.247, 0.924], [6.607, 9.592, 3.072], [3.419, 0.27, 3.459], [5.98, 3.945, 8.981], [8.867, 8.091, 1.07], [3.93, 1.875, 9.617], [6.023, 6.192, 0.179], [6.878, 1.631, 9.186], [8.282, 7.701, 3.622], [1.094, 5.074, 9.245], [10.027, 3.183, 2.677], [5.349, 4.771, 2.306], [3.57, 5.982, 8.992], [7.511, 2.617, 6.356], [1.057, 2.443, 9.546]], "Si": [[2.001, 9.852, 3.648], [7.818, 0.443, 8.475], [6.683, 8.116, 3.677], [9.647, 7.348, 7.372], [6.394, 1.425, 6.233], [3.826, 1.628, 2.725], [2.719, 5.751, 4.816], [9.278, 8.637, 9.958], [6.489, 0.826, 3.186], [1.618, 7.155, 2.27], [2.391, 5.537, 10.099], [7.599, 4.029, 5.553], [5.04, 4.186, 3.777], [8.77, 2.484, 1.914], [0.307, 3.745, 8.722], [1.988, 8.395, 6.448], [8.911, 7.023, 2.281], [6.304, 5.956, 1.724], [0.151, 4.59, 5.992]]}}, "structure_relaxed_by_dft": {"cubic_cell_side_angstrom": 10.343, "positions_angstrom": {"Al": [[7.572, 3.274, 9.551], [0.003, 0.96, 9.803], [0.758, 1.846, 2.43], [5.393, 5.598, 9.081], [5.227, 2.266, 8.669], [2.672, 2.654, 0.08], [3.804, 7.165, 7.645], [6.787, 6.985, 6.457]], "O": [[0.583, 3.509, 7.151], [2.969, 4.29, 0.503], [9.656, 7.361, 8.998], [9.067, 3.909, 8.979], [6.081, 7.866, 5.142], [5.842, 7.233, 2.615], [9.864, 1.373, 1.122], [10.187, 5.938, 6.792], [0.466, 8.389, 6.859], [0.882, 0.648, 3.628], [6.064, 1.075, 4.72], [7.992, 9.448, 9.38], [0.261, 9.612, 9.962], [6.525, 3.864, 4.333], [2.534, 6.501, 3.419], [8.235, 7.791, 6.876], [2.476, 1.923, 1.733], [7.135, 0.18, 7.04], [3.986, 2.934, 3.633], [0.088, 6.587, 2.54], [5.076, 1.875, 7.005], [9.259, 1.182, 8.49], [7.901, 5.78, 1.92], [2.156, 9.151, 5.071], [4.207, 5.127, 4.82], [5.347, 1.369, 2.156], [7.152, 5.299, 6.388], [7.909, 1.546, 2.905], [2.725, 6.813, 6.14], [5.493, 6.786, 7.716], [1.47, 4.76, 5.06], [2.063, 6.767, 0.781], [1.704, 8.75, 2.492], [3.023, 8.693, 7.635], [9.177, 4.162, 5.153], [7.81, 3.198, 0.902], [6.621, 9.588, 3.046], [3.439, 0.23, 3.419], [5.963, 3.936, 8.965], [8.91, 8.094, 1.064], [3.902, 1.88, 9.616], [5.979, 6.212, 0.187], [6.859, 1.613, 9.177], [8.264, 7.679, 3.613], [1.09, 5.075, 9.242], [10.018, 3.187, 2.666], [5.34, 4.753, 2.295], [3.546, 6.01, 8.994], [7.5, 2.628, 6.363], [1.048, 2.472, 9.574]], "Si": [[1.999, 9.856, 3.643], [7.834, 0.442, 8.477], [6.679, 8.117, 3.683], [9.659, 7.345, 7.375], [6.405, 1.42, 6.244], [3.849, 1.611, 2.721], [2.717, 5.747, 4.815], [9.319, 8.635, 9.947], [6.511, 0.818, 3.192], [1.58, 7.155, 2.284], [2.369, 5.554, 10.105], [7.597, 4.029, 5.562], [5.043, 4.173, 3.772], [8.781, 2.464, 1.901], [0.282, 3.758, 8.723], [1.991, 8.404, 6.442], [8.895, 7.021, 2.27], [6.279, 5.961, 1.727], [0.144, 4.574, 5.995]]}}, "run_times": ["a learned potential's quench at 7 K/ps in LAMMPS, 4 melts to a run, 4 runs (398 to 403 atoms): 2,748 to 2,830 s each on 4 vCPUs (Intel Xeon).", "a learned potential's quench of 6 small cells in LAMMPS (82 atoms): 259 s on 4 vCPUs (AMD EPYC).", "r²SCAN relaxation, 6 runs (77 to 82 atoms): 16 to 92 s each on 16 vCPUs (AMD EPYC, Intel Xeon).", "r²SCAN single point, 6 runs (77 to 82 atoms): 5 to 17 s each on 16 vCPUs (AMD EPYC, Intel Xeon).", "HSE06 single point, 6 runs (77 to 82 atoms): 21 to 42 s each on 16 vCPUs (AMD EPYC, Intel Xeon)."]}